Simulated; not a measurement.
{"series": "Local modes of Al_Si–v_C in 4H-SiC, by charge", "what_changes": "the charge", "about": "These values are gathered from the members' own records, and the series may have further members that aren't given here. A pair of members is compared in the methods that have both. The methods disagree on it if two put it in opposite orders, each by more than any stated margin, and it's otherwise too close to tell if one is within that margin. Signs are counted likewise. A percentage is null where the mean size is within the margin. Agreement between methods doesn't show that they're right.", "quantities": [{"quantity": "the harmonic wavenumber of the highest local vibrational mode of the defect's light atoms and their neighbours, in cm⁻¹", "methods_and_checks": ["Plane-wave PAW DFT in VASP, by finite displacements, in cells of 64 to 224 sites. Each method relaxes the defect itself, on one fixed lattice. A mode counts as local only outside the host's phonon bands, so a defect with none may still vibrate faster than one whose mode lies in a gap between them. Another method's value is for the mode that is highest in r²SCAN, though it may not be that method's own highest. It's r²SCAN's value times their ratio, which may be from a smaller cell or fewer k-points. A small v is a vacancy. For modes of heavier atoms, r²SCAN passed a check against 45 measured lines in semiconductors, with none in an oxide. It found no mode for one. Its harmonic values of the rest were 2.0% off on average and 9% at worst, and its changes between defects in one host were 8% off, with the right sign in 269 of the 270 that were over 3%. HSE06 was about 2% off, and PBEsol and RPBE 3 to 4% too low."], "members": [{"member": "-2", "note": "In r²SCAN it lies in the gap between the host's phonon bands, from 627 to 740 cm⁻¹. It's mostly a motion of the atoms about the light ones.", "r²SCAN": 698.0, "HSE06": 702.0, "PBEsol": 693.0, "RPBE": 695.0}, {"member": "-1", "note": "In r²SCAN it lies in the gap between the host's phonon bands, from 627 to 740 cm⁻¹. It's mostly a motion of the atoms about the light ones. Its spin is undecided.", "r²SCAN": 690.0, "HSE06": 694.0, "PBEsol": 686.0, "RPBE": 687.0}], "agreement": {"margin": 10.0, "all methods": {"on_each_member's_sign": {"agree": 2, "disagree": 0}, "on_each_pair's_order": {"agree": 0, "disagree": 0, "too_close_to_tell": 1}}, "HSE06 against r²SCAN": {"on_each_member's_sign": {"agree": 2, "disagree": 0}, "on_each_pair's_order": {"agree": 0, "disagree": 0, "too_close_to_tell": 1}, "mean_difference": 4.0, "mean_absolute_difference_as_percent_of_the_mean_size": 0.6, "mean_absolute_difference_in_changes_between_members_as_percent_of_their_mean_size": null}, "PBEsol against r²SCAN": {"on_each_member's_sign": {"agree": 2, "disagree": 0}, "on_each_pair's_order": {"agree": 0, "disagree": 0, "too_close_to_tell": 1}, "mean_difference": -4.5, "mean_absolute_difference_as_percent_of_the_mean_size": 0.6, "mean_absolute_difference_in_changes_between_members_as_percent_of_their_mean_size": null}, "RPBE against r²SCAN": {"on_each_member's_sign": {"agree": 2, "disagree": 0}, "on_each_pair's_order": {"agree": 0, "disagree": 0, "too_close_to_tell": 1}, "mean_difference": -3.0, "mean_absolute_difference_as_percent_of_the_mean_size": 0.4, "mean_absolute_difference_in_changes_between_members_as_percent_of_their_mean_size": null}}}]}